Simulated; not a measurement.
{"material": "Pnma Ca₂Si(011) on Ia-3 Y₂O₃(110)", "family": "junctions of semiconductors and insulators", "design": {"substrate": "Y2O3", "film": "Ca2Si", "fit": 1}, "method": "One abrupt interface between two stoichiometric slabs in vacuum, at 0 K, with the film strained to the substrate. Indices are on the axes of each space group's standard setting. Each crystal was relaxed beforehand in r²SCAN+rVV10 in VASP. The learned potential PET-MAD ranked its faces and endings, and with D3 chose the arrangement, and but for magnetic metals and some other magnets set the film's thinning and inner displacements and each slab's far face, which DFT holds as they are. r²SCAN+rVV10 in our DFT code (PAW, 480 eV, dipole correction) relaxed up to 6 Å on each side of the interface, and the same atoms of each slab alone, for up to three pairs of endings. The values are those of the pair with the highest work of separation less the cost of its two cuts, which is the potential's less what the bare slabs gain in DFT. Band edges are those of the unstrained bulk crystals in HSE06, plus any spin–orbit shift from r²SCAN in VASP, lined up by the atoms' potentials in each slab's middle, and followed to the interface along any field there.", "check_against_measurements": {"summary": "The valence offsets were compared with published measurements on 103 pairs, whatever face was measured, and the conduction offsets on 40, many of them derived from measured gaps. They were 0.91 and 0.93 eV off (root mean square). Half of the valence offsets were within 0.38 eV, but 19 missed by over 1 eV, and the worst by 3.9 eV. Sorted afterwards, those with a face that is said to be made neutral by a partly filled plane, or with a warning of a field, did no better than predicting no change, and those with a gap of over 6 eV were about 1.2 eV off. The work and the dipole are unchecked. About a fifth of the library was added after this comparison: most of its magnets, ordered alloys and semimetals, every crystal of over 24 atoms, and those with Pr, Nd or a noble gas.", "properties": {"valence offset": {"bar": "missed, with a mean error in a change of 0.92 eV, against a bar of 0.35 and 1.76 for predicting no change", "least_change_taken_as_resolved": "0.95 eV"}, "conduction offset": {"bar": "missed, with a mean error in a change of 0.70 eV, against a bar of 0.35 and 1.42 for predicting no change", "least_change_taken_as_resolved": "0.95 eV"}}}, "warnings": ["Only those faces of Y₂O₃ that have small cells were tried, so it may have one of lower energy.", "Nothing tests how far the two crystals would react in time, or whether this interface could be grown. Other faces, endings or oxygen contents can give very different values."], "caution": "Some of these results are doubtful; see the notes after them.", "substrate": {"formula": "Y2O3", "space_group": "Ia-3", "lattice_lengths_A": [10.585, 10.585, 10.585], "face": "(110)", "cells_in_the_ending": 1, "outer_planes_before_relaxing": "Y₃O₃, YO₃ at 0.4 Å, YO₃ at 1.9 Å, Y₃O₂ at 2.2 Å", "on_the_relaxed_bare_face": "each element's outermost atom lies at a depth of 0.0 Å for O and 0.1 Å for Y", "hse06_gap_eV": 5.68, "r2scan_rvv10_gap_without_spin_orbit_coupling_eV": 4.61, "spin_orbit_coupling_included": true, "bare_ionisation_energy_eV": 5.92, "bare_electron_affinity_eV": 0.25}, "film": {"formula": "Ca2Si", "space_group": "Pnma", "lattice_lengths_A": [7.59, 4.809, 8.998], "face": "(011)", "cells_in_the_ending": 1, "outer_planes_before_relaxing": "Ca₂, Ca₂Si₂ at 1.1 Å, Ca₂Si₂ at 2.5 Å", "on_the_relaxed_bare_face": "each element's outermost atom lies at a depth of 0.0 Å for Ca and 1.0 Å for Si", "note": "The lattice lengths are the unstrained crystal's, and the bare levels the strained film's.", "hse06_gap_eV": 0.68, "r2scan_rvv10_gap_without_spin_orbit_coupling_eV": 0.5, "spin_orbit_coupling_included": false, "bare_ionisation_energy_eV": 2.58, "bare_electron_affinity_eV": 1.91}, "fit": "2 cells of Ca₂Si(011) on 2 of Y₂O₃(110), with [01-1] along [001], in 158.5 Å² and 344 atoms; the film is strained by +3.8% and −1.4% in the plane and −0.8% along its normal", "values": {"valence_offset_eV": 4.58, "conduction_offset_eV": -0.42, "work_of_separation_J_per_m2": 1.38, "shortest_distance_across_A": 2.21, "interface_dipole_eV": 1.24, "alignment": "straddling (type I), with the lower conduction edge in Ca₂Si and the higher valence edge in Ca₂Si"}, "standard_errors": {}, "definitions": {"valence_offset_eV": "The film's valence edge less the substrate's.", "conduction_offset_eV": "The film's conduction edge less the substrate's.", "work_of_separation_J_per_m2": "The energy to part the interface into two relaxed slabs, with the film still strained.", "shortest_distance_across_A": "The shortest distance between an atom of the substrate and one of the film.", "interface_dipole_eV": "How far joining raises the film's levels against the substrate's, from where a common vacuum level puts them."}, "search": ["the learned potential PET-MAD, with D3's dispersion, relaxed 32 placings of 2 pairs of endings, and has a work of separation of 1.54 J/m² for this one", "Y₂O₃ ends, before relaxing and in one cell of its face, in Y₃O₃, YO₃ at 0.4 Å, YO₃ at 1.9 Å, Y₃O₂ at 2.2 Å", "Ca₂Si ends, before relaxing and in one cell of its face, in Ca₂, Ca₂Si₂ at 1.1 Å, Ca₂Si₂ at 2.5 Å"], "other_endings": ["in the same DFT with Y₂O₃ ending in YO₃, Y₃O₂ at 0.4 Å, O at 0.6 Å, Y₃O₃ at 2.1 Å, which ranks 0.11 J/m² behind: valence offset +4.47 eV, conduction offset −0.53 eV, dipole +0.96 eV and work of separation 1.27 J/m², with a bare ionisation energy of 6.10 eV for Y₂O₃ and Ca–O nearest across (its joined cell's furthest atom, of O, moved 1.32 Å; less sure, for a rearranged joined cell)"], "bonding": "shortest distance across 2.21 Å (Ca–O, the film's atom first); contacts within 1.17 times their covalent radii and 0.7 Å of both atoms' shortest: Ca–O 6.9 per nm² at 2.21–2.41 Å, Si–Y 2.5 per nm² at 2.99–3.03 Å", "structure": {"cell_A": [[6.111, 8.643, 0.0], [-12.223, 8.643, 0.0], [0.0, 0.0, 56.0]], "symbols": "O Y O O Y Y O O Y O Y O O O Y Y O O O Y O Y O O Y Y O O Y O Y O O O Y Y O O O Y O Y O O Y Y O O Y O Y O O O Y Y O O O Y O Y O O Y Y O O Y O Y O O O Y Y O O O Y O Y O O Y Y O O Y O Y O O O Y Y O O O Y O Y O O Y Y O O Y O Y O O O Y Y O O O Y O Y O O Y Y O O Y O Y O O O Y Y O O O Y O Y O O Y Y O O Y O Y O O O Y Y O O O Y O Y O O Y Y O O Y O Y O O O Y Y O O O Y O Y O O Y Y O O Y O Y O O O Y Y O O O Y Ca Ca Ca Ca Si Si Si Si Ca Ca Ca Ca Ca Ca Ca Ca Si Si Si Si Ca Ca Ca Ca Ca Ca Ca Ca Si Si Si Si Ca Ca Ca Ca Ca Ca Ca Ca Si Si Si Si Ca Ca Ca Ca Ca Ca Ca Ca Si Si Si Si Ca Ca Ca Ca Ca Ca Ca Ca Si Si Si Si Ca Ca Ca Ca Ca Ca Ca Ca Si Si Si Si Ca Ca Ca Ca Ca Ca Ca Ca Si Si Si Si Ca Ca Ca Ca Ca Ca Ca Ca Si Si Si Si Ca Ca Ca Ca Ca Ca Ca Ca Si Si Si Si Ca Ca Ca Ca Ca Ca Ca Ca Si Si Si Si Ca Ca Ca Ca Ca Ca Ca Ca Si Si Si Si Ca Ca Ca Ca", "substrate_atoms": 200, "positions_from_the_learned_potential_A": [[0.86, 4.26, 6.61], [-7.91, 8.86, 6.8], [-8.39, 10.98, 6.68], [-5.57, 14.57, 6.83], [1.54, 2.23, 6.98], [4.61, 6.53, 7.01], [2.45, 6.98, 6.87], [-3.71, 10.61, 7.18], [-1.24, 4.17, 7.16], [-9.96, 8.66, 7.22], [1.72, 5.35, 8.32], [5.25, 7.83, 8.56], [-6.97, 9.46, 8.62], [-8.18, 13.87, 8.6], [-7.81, 11.64, 8.71], [-1.72, 7.27, 8.63], [-5.62, 12.03, 8.85], [2.09, 3.11, 8.9], [-0.47, 5.4, 8.86], [-4.75, 9.9, 8.96], [-0.73, 8.54, 10.27], [4.38, 6.63, 10.39], [2.06, 6.44, 10.34], [-0.46, 2.31, 10.54], [-1.51, 4.33, 10.61], [-7.64, 8.64, 10.62], [-5.64, 14.98, 10.67], [-8.17, 10.86, 10.84], [-10.49, 10.67, 10.84], [-5.37, 8.72, 10.93], [-1.33, 7.42, 12.23], [-5.64, 11.88, 12.31], [-8.17, 14.23, 12.32], [-0.47, 5.26, 12.39], [1.73, 5.68, 12.47], [-4.38, 10.0, 12.47], [2.06, 3.47, 12.55], [0.86, 7.84, 12.63], [-11.36, 9.45, 12.64], [-7.84, 12.02, 12.71], [3.92, 8.64, 14.02], [-4.78, 13.1, 14.1], [-2.33, 6.71, 14.1], [-8.44, 10.48, 14.26], [-7.64, 15.12, 14.34], [1.53, 2.16, 14.34], [-0.73, 2.48, 14.42], [2.33, 6.25, 14.58], [1.73, 8.5, 14.59], [-6.97, 12.97, 14.66], [-4.38, 9.58, 15.97], [2.19, 3.52, 16.05], [-0.86, 5.12, 16.06], [-11.23, 9.5, 16.13], [-1.73, 7.28, 16.21], [-7.84, 11.6, 16.21], [0.47, 7.7, 16.3], [5.12, 7.38, 16.37], [-6.58, 9.72, 16.38], [1.33, 5.54, 16.46], [-6.84, 12.87, 17.77], [1.33, 2.3, 17.84], [-4.05, 10.76, 17.85], [2.58, 6.62, 18.0], [-7.64, 8.64, 18.09], [-1.53, 4.32, 18.09], [-8.69, 10.66, 18.17], [-2.06, 6.52, 18.32], [-7.44, 14.98, 18.33], [0.73, 4.41, 18.4], [-7.44, 11.74, 19.72], [0.47, 7.59, 19.85], [-11.21, 9.87, 19.82], [-6.59, 9.58, 19.92], [-4.39, 10.0, 19.95], [1.72, 5.7, 19.9], [5.11, 7.77, 20.07], [-5.24, 12.17, 20.13], [-8.32, 13.75, 20.13], [-1.72, 7.69, 20.16], [0.85, 4.33, 21.47], [-7.83, 8.76, 21.61], [-8.45, 10.98, 21.63], [-5.41, 14.81, 21.8], [-10.68, 10.81, 21.82], [4.54, 6.44, 21.83], [2.32, 6.81, 21.88], [-3.78, 10.57, 22.13], [-1.35, 4.18, 22.0], [-10.04, 8.64, 22.32], [1.64, 5.28, 23.32], [5.17, 7.76, 23.63], [-6.97, 9.31, 23.67], [-8.32, 13.74, 23.52], [-7.92, 11.59, 23.74], [-1.79, 7.22, 23.63], [-5.76, 11.96, 23.56], [1.89, 3.14, 23.83], [-0.52, 5.41, 23.8], [-4.91, 9.99, 23.92], [-2.2, 12.9, 6.61], [1.26, 8.86, 6.8], [0.77, 10.98, 6.68], [-2.52, 5.92, 6.83], [-1.51, 10.87, 6.98], [-4.56, 6.53, 7.01], [-6.72, 6.98, 6.87], [-0.66, 1.96, 7.18], [-4.3, 12.81, 7.16], [-0.79, 8.66, 7.22], [-7.44, 5.35, 8.32], [-3.91, 7.83, 8.56], [2.2, 9.46, 8.62], [-5.13, 5.23, 8.6], [1.35, 11.64, 8.71], [-4.77, 15.91, 8.63], [-2.56, 3.38, 8.85], [-0.97, 11.75, 8.9], [-3.52, 14.04, 8.86], [-1.69, 1.26, 8.96], [-9.9, 8.54, 10.27], [-4.79, 6.63, 10.39], [-7.11, 6.44, 10.34], [-3.52, 10.95, 10.54], [-4.57, 12.97, 10.61], [1.52, 8.64, 10.62], [-2.58, 6.34, 10.67], [1.0, 10.86, 10.84], [-1.32, 10.67, 10.84], [3.8, 8.72, 10.93], [-4.38, 16.06, 12.23], [-2.58, 3.24, 12.31], [-5.12, 5.59, 12.32], [-3.53, 13.9, 12.39], [-7.44, 5.68, 12.47], [-1.33, 1.36, 12.47], [-0.99, 12.11, 12.55], [-8.31, 7.84, 12.63], [-2.19, 9.45, 12.64], [1.33, 12.02, 12.71], [-5.25, 8.64, 14.02], [-1.73, 4.46, 14.1], [-5.38, 15.36, 14.1], [0.73, 10.48, 14.26], [-4.58, 6.48, 14.34], [-1.53, 10.8, 14.34], [-3.78, 11.13, 14.42], [-6.84, 6.25, 14.58], [-7.44, 8.5, 14.59], [-3.92, 4.33, 14.66], [-1.33, 0.94, 15.97], [-0.86, 12.16, 16.05], [-3.92, 13.77, 16.06], [-2.06, 9.5, 16.13], [-4.78, 15.92, 16.21], [1.33, 11.6, 16.21], [-8.69, 7.7, 16.3], [-4.05, 7.38, 16.37], [2.58, 9.72, 16.38], [-7.84, 5.54, 16.46], [-3.78, 4.23, 17.77], [-1.73, 10.94, 17.84], [-0.99, 2.12, 17.85], [-6.58, 6.62, 18.0], [1.53, 8.64, 18.09], [-4.58, 12.96, 18.09], [0.47, 10.66, 18.17], [-5.12, 15.17, 18.32], [-4.38, 6.34, 18.33], [-2.33, 13.05, 18.4], [1.71, 11.74, 19.72], [-8.7, 7.57, 19.85], [-2.06, 9.87, 19.83], [2.58, 9.58, 19.92], [-1.34, 1.33, 19.89], [-7.44, 5.68, 19.9], [-4.05, 7.79, 20.04], [-2.21, 3.5, 20.09], [-5.26, 5.12, 20.14], [-4.79, 16.33, 20.19], [-2.16, 12.91, 21.47], [1.37, 8.79, 21.65], [0.74, 11.0, 21.67], [-2.36, 6.18, 21.75], [-1.52, 10.76, 21.81], [-4.61, 6.51, 21.81], [-6.83, 6.78, 21.9], [-0.7, 1.91, 22.01], [-4.4, 12.81, 22.08], [-0.84, 8.63, 22.3], [-1.26, 13.78, 23.27], [-3.99, 7.92, 23.53], [2.39, 9.4, 23.66], [-5.14, 5.14, 23.59], [1.34, 11.58, 23.79], [-4.86, 15.85, 23.67], [-2.56, 3.3, 23.63], [-1.09, 11.63, 23.84], [-3.34, 14.21, 23.81], [-1.61, 1.22, 23.78], [-1.15, 3.9, 49.39], [4.04, 6.71, 49.39], [-0.99, 7.37, 48.66], [-4.97, 3.71, 48.66], [-1.4, 1.01, 48.42], [1.4, 5.52, 48.42], [-2.81, 5.37, 47.35], [-0.13, 9.96, 47.34], [2.24, 8.24, 47.24], [0.89, 2.71, 47.25], [-2.64, 2.72, 46.04], [-2.68, 9.24, 46.04], [-0.25, 5.85, 45.59], [5.58, 8.21, 45.57], [0.54, 9.29, 44.47], [-3.66, 5.78, 44.47], [-0.17, 3.03, 44.29], [2.9, 7.35, 44.28], [-1.57, 7.53, 43.15], [1.48, 11.86, 43.15], [3.83, 9.92, 42.96], [1.93, 4.78, 42.97], [-1.48, 4.65, 41.9], [-1.26, 10.98, 41.9], [1.1, 7.83, 41.33], [0.89, 1.51, 41.33], [1.89, 11.21, 40.26], [-2.31, 7.7, 40.26], [1.19, 4.95, 40.08], [4.25, 9.27, 40.08], [-0.21, 9.45, 38.94], [-3.27, 5.13, 38.94], [-0.92, 3.2, 38.76], [3.29, 6.7, 38.76], [-0.12, 6.57, 37.69], [0.1, 12.9, 37.69], [2.46, 9.75, 37.12], [2.24, 3.43, 37.12], [-2.86, 4.49, 36.05], [-0.95, 9.62, 36.05], [2.54, 6.87, 35.87], [-0.5, 2.55, 35.87], [1.15, 11.37, 34.74], [-1.91, 7.06, 34.73], [0.44, 5.12, 34.55], [4.64, 8.62, 34.55], [1.24, 8.49, 33.48], [-4.66, 6.17, 33.48], [-2.3, 3.03, 32.92], [3.6, 5.35, 32.91], [-1.5, 6.41, 31.85], [0.41, 11.54, 31.85], [3.9, 8.79, 31.67], [0.86, 4.47, 31.67], [-3.61, 4.65, 30.53], [-0.56, 8.98, 30.53], [1.82, 7.01, 30.32], [-0.12, 1.9, 30.3], [2.59, 10.42, 29.22], [-3.34, 8.17, 29.08], [-0.86, 4.97, 28.76], [4.92, 7.3, 28.72], [-0.11, 8.25, 27.75], [-4.34, 4.86, 27.77], [-0.97, 2.04, 27.28], [2.19, 6.26, 27.34], [-2.35, 6.85, 26.6], [0.88, 10.95, 26.74], [2.48, 8.89, 25.92], [1.51, 3.4, 26.01], [-1.73, 4.31, 25.43], [-1.59, 10.27, 25.54], [-7.27, 8.22, 49.39], [-2.07, 11.03, 49.39], [-7.1, 11.7, 48.66], [-11.08, 8.03, 48.66], [-7.51, 5.33, 48.42], [-4.71, 9.84, 48.42], [-8.92, 9.7, 47.35], [-6.24, 14.28, 47.34], [-3.87, 12.56, 47.24], [-5.22, 7.03, 47.25], [-8.75, 7.04, 46.04], [3.43, 4.91, 46.04], [-6.36, 10.17, 45.59], [-0.53, 12.53, 45.57], [-5.58, 13.61, 44.47], [-9.78, 10.1, 44.47], [-6.28, 7.35, 44.29], [-3.21, 11.67, 44.28], [-7.68, 11.85, 43.15], [-4.63, 16.18, 43.15], [-2.28, 14.24, 42.96], [-4.18, 9.1, 42.97], [-7.59, 8.97, 41.9], [-7.37, 15.3, 41.9], [-5.01, 12.15, 41.33], [-5.23, 5.83, 41.33], [-4.22, 15.53, 40.26], [-8.42, 12.02, 40.26], [-4.92, 9.27, 40.08], [-1.86, 13.59, 40.08], [-6.32, 13.77, 38.94], [-9.38, 9.46, 38.94], [-7.03, 7.52, 38.76], [-2.82, 11.02, 38.76], [-6.23, 10.89, 37.69], [-6.01, 17.22, 37.69], [-3.65, 14.07, 37.12], [-3.87, 7.75, 37.12], [-8.97, 8.81, 36.05], [-7.06, 13.94, 36.05], [-3.57, 11.19, 35.87], [-6.61, 6.87, 35.87], [-4.96, 15.69, 34.74], [-8.02, 11.38, 34.73], [-5.67, 9.44, 34.55], [-1.47, 12.94, 34.55], [-4.88, 12.81, 33.48], [-10.77, 10.49, 33.48], [-8.41, 7.35, 32.92], [-2.51, 9.67, 32.91], [-7.61, 10.73, 31.85], [-5.7, 15.86, 31.85], [-2.21, 13.11, 31.67], [-5.25, 8.79, 31.67], [-9.72, 8.97, 30.53], [-6.67, 13.3, 30.53], [-4.32, 11.38, 30.31], [-6.24, 6.23, 30.34], [-3.54, 14.75, 29.21], [-9.32, 12.39, 29.23], [-6.93, 9.23, 28.71], [-1.18, 11.69, 28.78], [-6.16, 12.61, 27.57], [-10.52, 9.16, 27.7], [-7.0, 6.38, 27.39], [-3.81, 10.79, 27.39], [-8.29, 10.89, 26.7], [-5.2, 15.3, 26.64], [-3.2, 13.45, 25.96], [-4.87, 6.72, 25.23], [-8.06, 8.36, 25.42], [-7.72, 14.87, 25.31]], "relaxed_positions_A": [[0.86, 4.26, 6.61], [-7.91, 8.86, 6.8], [-8.39, 10.98, 6.68], [-5.57, 14.57, 6.83], [1.54, 2.23, 6.98], [4.61, 6.53, 7.01], [2.45, 6.98, 6.87], [-3.71, 10.61, 7.18], [-1.24, 4.17, 7.16], [-9.96, 8.66, 7.22], [1.72, 5.35, 8.32], [5.25, 7.83, 8.56], [-6.97, 9.46, 8.62], [-8.18, 13.87, 8.6], [-7.81, 11.64, 8.71], [-1.72, 7.27, 8.63], [-5.62, 12.03, 8.85], [2.09, 3.11, 8.9], [-0.47, 5.4, 8.86], [-4.75, 9.9, 8.96], [-0.73, 8.54, 10.27], [4.38, 6.63, 10.39], [2.06, 6.44, 10.34], [-0.46, 2.31, 10.54], [-1.51, 4.33, 10.61], [-7.64, 8.64, 10.62], [-5.64, 14.98, 10.67], [-8.17, 10.86, 10.84], [-10.49, 10.67, 10.84], [-5.37, 8.72, 10.93], [-1.33, 7.42, 12.23], [-5.64, 11.88, 12.31], [-8.17, 14.23, 12.32], [-0.47, 5.26, 12.39], [1.73, 5.68, 12.47], [-4.38, 10.0, 12.47], [2.06, 3.47, 12.55], [0.86, 7.84, 12.63], [-11.36, 9.45, 12.64], [-7.84, 12.02, 12.71], [3.92, 8.64, 14.02], [-4.78, 13.1, 14.1], [-2.33, 6.71, 14.1], [-8.44, 10.48, 14.26], [-7.64, 15.12, 14.34], [1.53, 2.16, 14.34], [-0.73, 2.48, 14.42], [2.33, 6.25, 14.58], [1.73, 8.5, 14.59], [-6.97, 12.97, 14.66], [-4.38, 9.58, 15.97], [2.19, 3.52, 16.05], [-0.86, 5.12, 16.06], [-11.23, 9.5, 16.13], [-1.73, 7.28, 16.21], [-7.84, 11.6, 16.21], [0.47, 7.7, 16.3], [5.12, 7.38, 16.37], [-6.58, 9.72, 16.38], [1.33, 5.54, 16.46], [-6.84, 12.87, 17.77], [1.33, 2.3, 17.84], [-4.05, 10.76, 17.85], [2.58, 6.62, 18.0], [-7.64, 8.64, 18.09], [-1.53, 4.32, 18.09], [-8.69, 10.66, 18.17], [-2.06, 6.52, 18.32], [-7.44, 14.98, 18.33], [0.73, 4.41, 18.4], [-7.44, 11.74, 19.74], [0.47, 7.59, 19.81], [-11.22, 9.87, 19.8], [-6.58, 9.57, 19.9], [-4.39, 10.01, 19.97], [1.73, 5.7, 19.92], [5.12, 7.77, 20.04], [-5.23, 12.17, 20.12], [-8.32, 13.76, 20.1], [-1.72, 7.7, 20.18], [0.85, 4.33, 21.45], [-7.84, 8.76, 21.61], [-8.46, 10.98, 21.6], [-5.42, 14.8, 21.78], [-10.68, 10.81, 21.83], [4.54, 6.45, 21.84], [2.32, 6.81, 21.86], [-3.77, 10.56, 22.12], [-1.35, 4.18, 22.01], [-10.04, 8.63, 22.28], [1.64, 5.29, 23.32], [5.17, 7.76, 23.6], [-6.99, 9.31, 23.64], [-8.32, 13.74, 23.48], [-7.93, 11.58, 23.75], [-1.79, 7.22, 23.64], [-5.77, 11.94, 23.51], [1.9, 3.15, 23.8], [-0.52, 5.42, 23.77], [-4.93, 9.99, 23.95], [-2.2, 12.9, 6.61], [1.26, 8.86, 6.8], [0.77, 10.98, 6.68], [-2.52, 5.92, 6.83], [-1.51, 10.87, 6.98], [-4.56, 6.53, 7.01], [-6.72, 6.98, 6.87], [-0.66, 1.96, 7.18], [-4.3, 12.81, 7.16], [-0.79, 8.66, 7.22], [-7.44, 5.35, 8.32], [-3.91, 7.83, 8.56], [2.2, 9.46, 8.62], [-5.13, 5.23, 8.6], [1.35, 11.64, 8.71], [-4.77, 15.91, 8.63], [-2.56, 3.38, 8.85], [-0.97, 11.75, 8.9], [-3.52, 14.04, 8.86], [-1.69, 1.26, 8.96], [-9.9, 8.54, 10.27], [-4.79, 6.63, 10.39], [-7.11, 6.44, 10.34], [-3.52, 10.95, 10.54], [-4.57, 12.97, 10.61], [1.52, 8.64, 10.62], [-2.58, 6.34, 10.67], [1.0, 10.86, 10.84], [-1.32, 10.67, 10.84], [3.8, 8.72, 10.93], [-4.38, 16.06, 12.23], [-2.58, 3.24, 12.31], [-5.12, 5.59, 12.32], [-3.53, 13.9, 12.39], [-7.44, 5.68, 12.47], [-1.33, 1.36, 12.47], [-0.99, 12.11, 12.55], [-8.31, 7.84, 12.63], [-2.19, 9.45, 12.64], [1.33, 12.02, 12.71], [-5.25, 8.64, 14.02], [-1.73, 4.46, 14.1], [-5.38, 15.36, 14.1], [0.73, 10.48, 14.26], [-4.58, 6.48, 14.34], [-1.53, 10.8, 14.34], [-3.78, 11.13, 14.42], [-6.84, 6.25, 14.58], [-7.44, 8.5, 14.59], [-3.92, 4.33, 14.66], [-1.33, 0.94, 15.97], [-0.86, 12.16, 16.05], [-3.92, 13.77, 16.06], [-2.06, 9.5, 16.13], [-4.78, 15.92, 16.21], [1.33, 11.6, 16.21], [-8.69, 7.7, 16.3], [-4.05, 7.38, 16.37], [2.58, 9.72, 16.38], [-7.84, 5.54, 16.46], [-3.78, 4.23, 17.77], [-1.73, 10.94, 17.84], [-0.99, 2.12, 17.85], [-6.58, 6.62, 18.0], [1.53, 8.64, 18.09], [-4.58, 12.96, 18.09], [0.47, 10.66, 18.17], [-5.12, 15.17, 18.32], [-4.38, 6.34, 18.33], [-2.33, 13.05, 18.4], [1.72, 11.74, 19.73], [-8.71, 7.57, 19.81], [-2.06, 9.88, 19.8], [2.58, 9.57, 19.89], [-1.33, 1.34, 19.92], [-7.44, 5.69, 19.93], [-4.05, 7.79, 20.02], [-2.2, 3.5, 20.08], [-5.26, 5.13, 20.11], [-4.79, 16.33, 20.21], [-2.14, 12.91, 21.46], [1.38, 8.8, 21.65], [0.75, 11.0, 21.64], [-2.36, 6.17, 21.74], [-1.51, 10.77, 21.81], [-4.61, 6.51, 21.83], [-6.84, 6.78, 21.87], [-0.7, 1.91, 22.01], [-4.39, 12.82, 22.1], [-0.83, 8.62, 22.26], [-1.26, 13.78, 23.3], [-3.98, 7.93, 23.51], [2.4, 9.4, 23.62], [-5.14, 5.14, 23.55], [1.34, 11.59, 23.79], [-4.86, 15.84, 23.68], [-2.55, 3.3, 23.63], [-1.07, 11.62, 23.82], [-3.36, 14.18, 23.77], [-1.6, 1.22, 23.81], [-1.15, 3.92, 49.35], [4.04, 6.73, 49.35], [-0.98, 7.39, 48.62], [-4.96, 3.73, 48.62], [-1.39, 1.03, 48.38], [1.4, 5.54, 48.38], [-2.81, 5.39, 47.31], [-0.13, 9.98, 47.3], [2.24, 8.26, 47.2], [0.89, 2.73, 47.21], [-2.64, 2.74, 46.0], [-2.68, 9.26, 46.0], [-0.25, 5.87, 45.54], [5.58, 8.23, 45.53], [0.54, 9.31, 44.42], [-3.66, 5.8, 44.42], [-0.17, 3.05, 44.24], [2.9, 7.37, 44.24], [-1.56, 7.55, 43.11], [1.49, 11.88, 43.11], [3.84, 9.94, 42.92], [1.93, 4.8, 42.93], [-1.48, 4.67, 41.85], [-1.26, 11.0, 41.86], [1.1, 7.85, 41.29], [0.89, 1.53, 41.29], [1.9, 11.23, 40.22], [-2.3, 7.72, 40.22], [1.19, 4.97, 40.04], [4.26, 9.29, 40.04], [-0.21, 9.47, 38.9], [-3.27, 5.15, 38.9], [-0.92, 3.22, 38.72], [3.29, 6.72, 38.72], [-0.12, 6.59, 37.65], [0.1, 12.92, 37.65], [2.46, 9.77, 37.08], [2.25, 3.45, 37.08], [-2.86, 4.51, 36.01], [-0.95, 9.64, 36.01], [2.55, 6.89, 35.83], [-0.5, 2.57, 35.83], [1.15, 11.39, 34.69], [-1.91, 7.08, 34.69], [0.44, 5.14, 34.51], [4.65, 8.64, 34.51], [1.24, 8.51, 33.44], [-4.65, 6.19, 33.44], [-2.29, 3.05, 32.87], [3.61, 5.37, 32.87], [-1.5, 6.43, 31.8], [0.41, 11.56, 31.8], [3.91, 8.81, 31.63], [0.86, 4.49, 31.62], [-3.6, 4.67, 30.49], [-0.55, 9.0, 30.49], [1.81, 7.03, 30.3], [-0.11, 1.91, 30.27], [2.58, 10.44, 29.2], [-3.33, 8.19, 29.07], [-0.86, 4.97, 28.75], [4.91, 7.34, 28.7], [-0.12, 8.25, 27.7], [-4.34, 4.85, 27.72], [-0.98, 2.02, 27.2], [2.18, 6.24, 27.31], [-2.34, 6.84, 26.57], [0.86, 10.94, 26.71], [2.47, 8.87, 25.91], [1.49, 3.41, 26.0], [-1.71, 4.31, 25.42], [-1.63, 10.3, 25.53], [-7.26, 8.24, 49.35], [-2.07, 11.05, 49.35], [-7.09, 11.72, 48.62], [-11.07, 8.05, 48.62], [-7.51, 5.35, 48.38], [-4.71, 9.86, 48.38], [-8.92, 9.72, 47.31], [-6.24, 14.3, 47.3], [-3.87, 12.58, 47.2], [-5.22, 7.05, 47.21], [-8.75, 7.06, 46.0], [3.43, 4.93, 46.0], [-6.36, 10.19, 45.54], [-0.53, 12.55, 45.53], [-5.57, 13.63, 44.42], [-9.77, 10.12, 44.42], [-6.28, 7.37, 44.24], [-3.21, 11.69, 44.24], [-7.67, 11.87, 43.11], [-4.62, 16.2, 43.11], [-2.27, 14.26, 42.92], [-4.18, 9.12, 42.93], [-7.59, 8.99, 41.85], [-7.37, 15.32, 41.86], [-5.01, 12.17, 41.29], [-5.22, 5.85, 41.29], [-4.21, 15.55, 40.22], [-8.41, 12.04, 40.22], [-4.92, 9.29, 40.04], [-1.85, 13.61, 40.04], [-6.32, 13.79, 38.9], [-9.38, 9.48, 38.9], [-7.03, 7.54, 38.72], [-2.82, 11.04, 38.72], [-6.23, 10.91, 37.65], [-6.01, 17.24, 37.65], [-3.65, 14.09, 37.08], [-3.86, 7.77, 37.08], [-8.97, 8.83, 36.01], [-7.06, 13.96, 36.01], [-3.56, 11.21, 35.83], [-6.61, 6.89, 35.83], [-4.96, 15.71, 34.69], [-8.02, 11.4, 34.69], [-5.67, 9.46, 34.51], [-1.46, 12.96, 34.51], [-4.87, 12.83, 33.44], [-10.76, 10.51, 33.44], [-8.4, 7.37, 32.87], [-2.51, 9.69, 32.87], [-7.61, 10.75, 31.8], [-5.7, 15.88, 31.8], [-2.21, 13.13, 31.63], [-5.25, 8.81, 31.62], [-9.71, 8.99, 30.49], [-6.66, 13.32, 30.49], [-4.33, 11.4, 30.28], [-6.23, 6.24, 30.3], [-3.54, 14.78, 29.2], [-9.31, 12.4, 29.23], [-6.89, 9.25, 28.65], [-1.21, 11.71, 28.74], [-6.18, 12.65, 27.54], [-10.52, 9.19, 27.64], [-7.0, 6.35, 27.35], [-3.87, 10.8, 27.33], [-8.28, 10.91, 26.66], [-5.2, 15.32, 26.6], [-3.22, 13.45, 25.95], [-4.86, 6.73, 25.23], [-8.06, 8.35, 25.43], [-7.73, 14.85, 25.31]], "largest_force_eV_per_A": 0.064}, "notes_on_the_results": {"warnings": ["The joined cell has rearranged, moving an atom of Ca in Ca₂Si by 1.7 Å, and another search could end elsewhere."]}, "run_times": ["structure search with the learned potential PET-MAD and D3 (344 atoms): 695 s on 16 vCPUs (Intel Xeon).", "r²SCAN+rVV10 potentials and edges of a bulk crystal in our DFT code, 2 runs (12 to 40 atoms): 7 to 9 s each on 16 vCPUs (AMD EPYC).", "HSE06 band edges of a bulk crystal in our DFT code (40 atoms): 12 s on 60 vCPUs (AMD EPYC).", "HSE06 band edges of a bulk crystal in our DFT code (12 atoms): 19 s on 16 vCPUs (Intel Xeon).", "r²SCAN+rVV10 relaxation of a slab in our DFT code, 2 runs (344 atoms): 3,021 to 3,842 s each on 60 vCPUs (Intel Xeon).", "r²SCAN+rVV10 single point of a slab in our DFT code, 2 runs (344 atoms): 388 to 519 s each on 60 vCPUs (Intel Xeon).", "r²SCAN+rVV10 relaxation of a slab in our DFT code, 3 runs (144 to 200 atoms): 231 to 391 s each on 16 vCPUs (Intel Xeon).", "r²SCAN+rVV10 single point of a slab in our DFT code, 3 runs (144 to 200 atoms): 98 to 217 s each on 16 vCPUs (Intel Xeon)."]}